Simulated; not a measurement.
{"series": "Thermal ALD from [RhCl(CO)2]2 and H2O", "what_changes": "the film or its face", "about": "These values are gathered from the members' own records, and the series may have further members that aren't given here. A pair of members is compared in the methods that have both. The methods disagree on it if two put it in opposite orders, each by more than any stated margin, and it's otherwise too close to tell if one is within that margin. Signs are counted likewise. A percentage is null where the mean size is within the margin. Agreement between methods doesn't show that they're right.", "quantities": [{"quantity": "the lowest temperature at which the film grows, limited or not, in K", "methods_and_checks": ["Our own mean-field simulations of thermal ALD on one face of the film, every 25 °C from 50 to 650 °C, with rate constants from plane-wave DFT: rev-vdW-DF2's structures and vibrations, and each functional's single points. The model has only the film's own surface and buries free carbon only where a quantity says so, so it can miss the decomposition that ends a real window. It assumes that by-products never return, so that an uphill cycle can run, that a dose of Si or B limits itself, and that just one layer of a compound film can react in a cycle, and mixes freely. It also assumes that H and a co-reactant's own species don't crowd the precursor's, though in DFT's layers they do. Many windows rest on that, so a note gives rev-vdW-DF2's value with shared crowding where it differs. Each cycle has its own list of steps, whose choice can change a carbon-bearing precursor's growth hundreds of times, and decide whether there is any. A full layer can jam, since a step's products need their whole size in it, which can give a false lack of growth. Growth can be very sensitive to those sizes: making one residue 7% smaller cut one cycle's a hundredfold, and giving fragments that differ only in H their own sizes, in place of one, moved some onsets by over 200 K, in several functionals alike. Growth counts as the film's where it's near its composition, the precursor doesn't go on depositing with its residues, and no one foreign solid stays favoured, with over one atom a nm² of its foreign elements on the face, through all the doses (in unlimited growth, the precursor's) of the last cycle, or of most of the last ones where they swing. One usually is after some dose, so a real film may be impure. Growth doesn't count as self-limited where a longer dose of the precursor, or of a co-reactant with Al or Zn, was found to raise the deposit steeply, to several layers. All four functionals put every checked deposition from a halide, a carbonyl or RuO4 too far uphill, by about half of its enthalpy's mean size, so a lack of growth, or etching, may be false even where they agree. This model missed our pass mark against published processes (70% of each outcome right, and temperatures within 50 K, better than guessing their median and 75% in order). So did an earlier version, whose cases guided its changes. It ran at its own doses, on flat faces, and is fitted to no case, but wasn't built blind to any. Growth counted, self-limited or not, at any temperature that the paper tried, unless one foreign solid stayed favoured. The figures are rev-vdW-DF2's. Its new cases are too few for a pass. Of 6 processes that grew the metal, it grew it in 3, but all of those are just old cases with one more dose. In 6 that grew an oxide or a nitride, it grew no metal, but nothing else either. For 7 precursors, its temperatures of decomposition were a mean 219 K from the published ones (42% of the absolute temperature; +162 K with its sign), or 120 K (23%; +40 K) if their carbon can become graphite, against 85 K for guessing their median. Many of the published ones are only upper bounds, and one is disputed. On the old cases, which are no test of the changes, it grew the metal in 19 of the 24 that did (RPBE in 4, and rev-vdW-DF2 in 2 if every adsorbate crowds every other), and wrongly in 3 of the 11 that didn't. It was off by 78 K (16%; +58 K) in 18 lowest reported temperatures of growth, against 47 K for guessing, and by 267 K (50%; +255 K) in 8 of decomposition, or 126 K (24%; +37 K) with graphite, against 86 K. Temperatures outside 50 to 650 °C count as those ends, and without graphite 9 of the 15 precursors didn't decompose below 650 °C. Most of the processes that grew the metal burn the ligands of Ru, Rh or Ir, and none confirms the model's growth from a chloride, or of a silicide or an aluminide. The model also missed our pass mark on published processes for Co, Cu, Ni, Pt, W and four nitrides, with no silicide or aluminide among them. They were listed beforehand, but the model was then changed after runs on closely related cycles, and a few weren't calculated. In rev-vdW-DF2 it grew the metal in 13 of 15 that did (7 if every adsorbate crowds every other, and 4 in RPBE), though two of those were only a Cu precursor's own decomposition. The count stayed at 13 until more of nitrogen's steps were added, which made it 14, but that came after these results had been seen, so the gain is no test. It grew the metal in just 2 of 12 more that had been set aside as poorer tests. It grew a conducting nitride in 2 of 10 that did, and only from 450 °C. Of 28 that gave an oxide, another nitride or nothing, it wrongly grew the conductor in 11 (4 with that crowding), and nothing in 14. With O₂ or O₃ as the only co-reactant, all 12 processes of Co, Cu, Ni and W really gave oxides, but it gave the metal in 7. It was off by a mean 122 K (23% of the absolute temperature; +89 K with its sign) in 11 lowest reported temperatures of growth, most of all on the nitrides, against 79 K for guessing their median. In 11 temperatures of decomposition, many only bounds and none on Cu or Ni, it was off by 264 K (51%; +264 K), or 135 K (26%; +84 K) with graphite, against 66 K. Those figures count as 650 °C the 2 that didn't grow below that, and the 7 that didn't decompose (1 with graphite)."], "members": [{"member": "Rh(100)", "note": "With shared crowding, 473 K. The precursor's carbon has no sink in the model's main runs, so any that stays shuts the face, and limits the growth by assumption. A lack of deposition by the precursor alone, or a window's upper end, is therefore no sign that it's stable. In the other limit, if its carbon can also become graphite with no barrier, which may be too easy, the precursor alone first goes on depositing at 200 °C in rev-vdW-DF2. RhCl3 (which is assumed to be as volatile as RhI3) leaves as fast as its vapour pressure in the model allows at 475 to 575 °C in rev-vdW-DF2; 550 to 650 °C in r²SCAN+rVV10; 525 to 650 °C in optB88-vdW. That rate is an upper bound, and the pressure can be several powers of ten off, so any etching, onset or end of growth there is unsure. Near or below the simulated amounts of O*, DFT's layers rebuild the face or react, so their saturation is unsure, and a real face may go on reacting.", "rev-vdW-DF2": 423.0, "r²SCAN+rVV10": 423.0, "optB88-vdW": 448.0, "RPBE": 448.0}, {"member": "Rh(111)", "note": "The precursor's carbon has no sink in the model's main runs, so any that stays shuts the face, and limits the growth by assumption. A lack of deposition by the precursor alone, or a window's upper end, is therefore no sign that it's stable. In the other limit, if its carbon can also become graphite with no barrier, which may be too easy, the precursor alone first goes on depositing at 250 °C in rev-vdW-DF2. RhCl3 (which is assumed to be as volatile as RhI3) leaves as fast as its vapour pressure in the model allows at 475 to 650 °C in rev-vdW-DF2; 550 to 650 °C in r²SCAN+rVV10; 525 to 650 °C in optB88-vdW. That rate is an upper bound, and the pressure can be several powers of ten off, so any etching, onset or end of growth there is unsure. At 250 °C in rev-vdW-DF2; 300 °C in r²SCAN+rVV10; 250 to 275 °C in optB88-vdW the face grows under a layer of RhCl3*, whose volatility is assumed and whose size is rough, so that growth may be false.", "rev-vdW-DF2": 523.0, "r²SCAN+rVV10": 573.0, "optB88-vdW": 523.0, "RPBE": 423.0}, {"member": "Rh(211)", "note": "With shared crowding, 448 K. In the model all sites are alike, and each fragment and top has the best place that was found, so on this face every site can act as the step's edge, and the terraces have no paths of their own. The precursor's carbon has no sink in the model's main runs, so any that stays shuts the face, and limits the growth by assumption. A lack of deposition by the precursor alone, or a window's upper end, is therefore no sign that it's stable. RhCl3 (which is assumed to be as volatile as RhI3) leaves as fast as its vapour pressure in the model allows at 475 to 575 °C in rev-vdW-DF2; 550 to 650 °C in r²SCAN+rVV10; 525 to 650 °C in optB88-vdW. That rate is an upper bound, and the pressure can be several powers of ten off, so any etching, onset or end of growth there is unsure.", "rev-vdW-DF2": 423.0, "r²SCAN+rVV10": 448.0, "optB88-vdW": 448.0, "RPBE": 423.0}], "agreement": {"margin": 25.0, "all methods but RPBE": {"on_each_member's_sign": {"agree": 3, "disagree": 0}, "on_each_pair's_order": {"agree": 2, "disagree": 0, "too_close_to_tell": 1}}, "all methods": {"on_each_member's_sign": {"agree": 3, "disagree": 0}, "on_each_pair's_order": {"agree": 0, "disagree": 0, "too_close_to_tell": 3}}, "r²SCAN+rVV10 against rev-vdW-DF2": {"on_each_member's_sign": {"agree": 3, "disagree": 0}, "on_each_pair's_order": {"agree": 2, "disagree": 0, "too_close_to_tell": 1}, "mean_difference": 25.0, "mean_absolute_difference_as_percent_of_the_mean_size": 5.5}, "optB88-vdW against rev-vdW-DF2": {"on_each_member's_sign": {"agree": 3, "disagree": 0}, "on_each_pair's_order": {"agree": 2, "disagree": 0, "too_close_to_tell": 1}, "mean_difference": 16.7, "mean_absolute_difference_as_percent_of_the_mean_size": 3.7, "mean_absolute_difference_in_changes_between_members_as_percent_of_their_mean_size": 25.0}, "RPBE against rev-vdW-DF2": {"on_each_member's_sign": {"agree": 3, "disagree": 0}, "on_each_pair's_order": {"agree": 0, "disagree": 0, "too_close_to_tell": 3}, "mean_difference": -25.0, "mean_absolute_difference_as_percent_of_the_mean_size": 9.1, "mean_absolute_difference_in_changes_between_members_as_percent_of_their_mean_size": 125.0}}}, {"quantity": "the lowest temperature at which the precursor by itself goes on depositing its metal, or a carbide, nitride, oxide or phosphide of it, in K", "methods_and_checks": ["Our own mean-field simulations of thermal ALD on one face of the film, every 25 °C from 50 to 650 °C, with rate constants from plane-wave DFT: rev-vdW-DF2's structures and vibrations, and each functional's single points. The model has only the film's own surface and buries free carbon only where a quantity says so, so it can miss the decomposition that ends a real window. It assumes that by-products never return, so that an uphill cycle can run, that a dose of Si or B limits itself, and that just one layer of a compound film can react in a cycle, and mixes freely. It also assumes that H and a co-reactant's own species don't crowd the precursor's, though in DFT's layers they do. Many windows rest on that, so a note gives rev-vdW-DF2's value with shared crowding where it differs. Each cycle has its own list of steps, whose choice can change a carbon-bearing precursor's growth hundreds of times, and decide whether there is any. A full layer can jam, since a step's products need their whole size in it, which can give a false lack of growth. Growth can be very sensitive to those sizes: making one residue 7% smaller cut one cycle's a hundredfold, and giving fragments that differ only in H their own sizes, in place of one, moved some onsets by over 200 K, in several functionals alike. Growth counts as the film's where it's near its composition, the precursor doesn't go on depositing with its residues, and no one foreign solid stays favoured, with over one atom a nm² of its foreign elements on the face, through all the doses (in unlimited growth, the precursor's) of the last cycle, or of most of the last ones where they swing. One usually is after some dose, so a real film may be impure. Growth doesn't count as self-limited where a longer dose of the precursor, or of a co-reactant with Al or Zn, was found to raise the deposit steeply, to several layers. All four functionals put every checked deposition from a halide, a carbonyl or RuO4 too far uphill, by about half of its enthalpy's mean size, so a lack of growth, or etching, may be false even where they agree. This model missed our pass mark against published processes (70% of each outcome right, and temperatures within 50 K, better than guessing their median and 75% in order). So did an earlier version, whose cases guided its changes. It ran at its own doses, on flat faces, and is fitted to no case, but wasn't built blind to any. Growth counted, self-limited or not, at any temperature that the paper tried, unless one foreign solid stayed favoured. The figures are rev-vdW-DF2's. Its new cases are too few for a pass. Of 6 processes that grew the metal, it grew it in 3, but all of those are just old cases with one more dose. In 6 that grew an oxide or a nitride, it grew no metal, but nothing else either. For 7 precursors, its temperatures of decomposition were a mean 219 K from the published ones (42% of the absolute temperature; +162 K with its sign), or 120 K (23%; +40 K) if their carbon can become graphite, against 85 K for guessing their median. Many of the published ones are only upper bounds, and one is disputed. On the old cases, which are no test of the changes, it grew the metal in 19 of the 24 that did (RPBE in 4, and rev-vdW-DF2 in 2 if every adsorbate crowds every other), and wrongly in 3 of the 11 that didn't. It was off by 78 K (16%; +58 K) in 18 lowest reported temperatures of growth, against 47 K for guessing, and by 267 K (50%; +255 K) in 8 of decomposition, or 126 K (24%; +37 K) with graphite, against 86 K. Temperatures outside 50 to 650 °C count as those ends, and without graphite 9 of the 15 precursors didn't decompose below 650 °C. Most of the processes that grew the metal burn the ligands of Ru, Rh or Ir, and none confirms the model's growth from a chloride, or of a silicide or an aluminide. The model also missed our pass mark on published processes for Co, Cu, Ni, Pt, W and four nitrides, with no silicide or aluminide among them. They were listed beforehand, but the model was then changed after runs on closely related cycles, and a few weren't calculated. In rev-vdW-DF2 it grew the metal in 13 of 15 that did (7 if every adsorbate crowds every other, and 4 in RPBE), though two of those were only a Cu precursor's own decomposition. The count stayed at 13 until more of nitrogen's steps were added, which made it 14, but that came after these results had been seen, so the gain is no test. It grew the metal in just 2 of 12 more that had been set aside as poorer tests. It grew a conducting nitride in 2 of 10 that did, and only from 450 °C. Of 28 that gave an oxide, another nitride or nothing, it wrongly grew the conductor in 11 (4 with that crowding), and nothing in 14. With O₂ or O₃ as the only co-reactant, all 12 processes of Co, Cu, Ni and W really gave oxides, but it gave the metal in 7. It was off by a mean 122 K (23% of the absolute temperature; +89 K with its sign) in 11 lowest reported temperatures of growth, most of all on the nitrides, against 79 K for guessing their median. In 11 temperatures of decomposition, many only bounds and none on Cu or Ni, it was off by 264 K (51%; +264 K), or 135 K (26%; +84 K) with graphite, against 66 K. Those figures count as 650 °C the 2 that didn't grow below that, and the 7 that didn't decompose (1 with graphite)."], "members": [{"member": "Rh(100)", "note": "The precursor's carbon has no sink in the model's main runs, so any that stays shuts the face, and limits the growth by assumption. A lack of deposition by the precursor alone, or a window's upper end, is therefore no sign that it's stable. In the other limit, if its carbon can also become graphite with no barrier, which may be too easy, the precursor alone first goes on depositing at 200 °C in rev-vdW-DF2. RhCl3 (which is assumed to be as volatile as RhI3) leaves as fast as its vapour pressure in the model allows at 475 to 575 °C in rev-vdW-DF2; 550 to 650 °C in r²SCAN+rVV10; 525 to 650 °C in optB88-vdW. That rate is an upper bound, and the pressure can be several powers of ten off, so any etching, onset or end of growth there is unsure. Near or below the simulated amounts of O*, DFT's layers rebuild the face or react, so their saturation is unsure, and a real face may go on reacting.", "rev-vdW-DF2": 473.0, "r²SCAN+rVV10": 548.0, "optB88-vdW": 473.0, "RPBE": 448.0}, {"member": "Rh(111)", "note": "The precursor's carbon has no sink in the model's main runs, so any that stays shuts the face, and limits the growth by assumption. A lack of deposition by the precursor alone, or a window's upper end, is therefore no sign that it's stable. In the other limit, if its carbon can also become graphite with no barrier, which may be too easy, the precursor alone first goes on depositing at 250 °C in rev-vdW-DF2. RhCl3 (which is assumed to be as volatile as RhI3) leaves as fast as its vapour pressure in the model allows at 475 to 650 °C in rev-vdW-DF2; 550 to 650 °C in r²SCAN+rVV10; 525 to 650 °C in optB88-vdW. That rate is an upper bound, and the pressure can be several powers of ten off, so any etching, onset or end of growth there is unsure.", "rev-vdW-DF2": 523.0, "r²SCAN+rVV10": 573.0, "optB88-vdW": 523.0, "RPBE": 423.0}, {"member": "Rh(211)", "note": "In the model all sites are alike, and each fragment and top has the best place that was found, so on this face every site can act as the step's edge, and the terraces have no paths of their own. The precursor's carbon has no sink in the model's main runs, so any that stays shuts the face, and limits the growth by assumption. A lack of deposition by the precursor alone, or a window's upper end, is therefore no sign that it's stable. RhCl3 (which is assumed to be as volatile as RhI3) leaves as fast as its vapour pressure in the model allows at 475 to 575 °C in rev-vdW-DF2; 550 to 650 °C in r²SCAN+rVV10; 525 to 650 °C in optB88-vdW. That rate is an upper bound, and the pressure can be several powers of ten off, so any etching, onset or end of growth there is unsure.", "rev-vdW-DF2": 448.0, "r²SCAN+rVV10": 498.0, "optB88-vdW": 473.0, "RPBE": 423.0}], "agreement": {"margin": 25.0, "all methods but RPBE": {"on_each_member's_sign": {"agree": 3, "disagree": 0}, "on_each_pair's_order": {"agree": 1, "disagree": 0, "too_close_to_tell": 2}}, "all methods": {"on_each_member's_sign": {"agree": 3, "disagree": 0}, "on_each_pair's_order": {"agree": 0, "disagree": 0, "too_close_to_tell": 3}}, "r²SCAN+rVV10 against rev-vdW-DF2": {"on_each_member's_sign": {"agree": 3, "disagree": 0}, "on_each_pair's_order": {"agree": 1, "disagree": 0, "too_close_to_tell": 2}, "mean_difference": 58.3, "mean_absolute_difference_as_percent_of_the_mean_size": 12.1, "mean_absolute_difference_in_changes_between_members_as_percent_of_their_mean_size": 33.3}, "optB88-vdW against rev-vdW-DF2": {"on_each_member's_sign": {"agree": 3, "disagree": 0}, "on_each_pair's_order": {"agree": 2, "disagree": 0, "too_close_to_tell": 1}, "mean_difference": 8.33, "mean_absolute_difference_as_percent_of_the_mean_size": 1.7, "mean_absolute_difference_in_changes_between_members_as_percent_of_their_mean_size": 33.3}, "RPBE against rev-vdW-DF2": {"on_each_member's_sign": {"agree": 3, "disagree": 0}, "on_each_pair's_order": {"agree": 0, "disagree": 0, "too_close_to_tell": 3}, "mean_absolute_difference_as_percent_of_the_mean_size": 10.4}}}, {"quantity": "the lowest temperature at which the precursor by itself goes on depositing if its carbon can also become graphite with no barrier, in K", "methods_and_checks": ["Our own mean-field simulations of thermal ALD on one face of the film, every 25 °C from 50 to 650 °C, with rate constants from plane-wave DFT: rev-vdW-DF2's structures and vibrations, and each functional's single points. The model has only the film's own surface and buries free carbon only where a quantity says so, so it can miss the decomposition that ends a real window. It assumes that by-products never return, so that an uphill cycle can run, that a dose of Si or B limits itself, and that just one layer of a compound film can react in a cycle, and mixes freely. It also assumes that H and a co-reactant's own species don't crowd the precursor's, though in DFT's layers they do. Many windows rest on that, so a note gives rev-vdW-DF2's value with shared crowding where it differs. Each cycle has its own list of steps, whose choice can change a carbon-bearing precursor's growth hundreds of times, and decide whether there is any. A full layer can jam, since a step's products need their whole size in it, which can give a false lack of growth. Growth can be very sensitive to those sizes: making one residue 7% smaller cut one cycle's a hundredfold, and giving fragments that differ only in H their own sizes, in place of one, moved some onsets by over 200 K, in several functionals alike. Growth counts as the film's where it's near its composition, the precursor doesn't go on depositing with its residues, and no one foreign solid stays favoured, with over one atom a nm² of its foreign elements on the face, through all the doses (in unlimited growth, the precursor's) of the last cycle, or of most of the last ones where they swing. One usually is after some dose, so a real film may be impure. Growth doesn't count as self-limited where a longer dose of the precursor, or of a co-reactant with Al or Zn, was found to raise the deposit steeply, to several layers. All four functionals put every checked deposition from a halide, a carbonyl or RuO4 too far uphill, by about half of its enthalpy's mean size, so a lack of growth, or etching, may be false even where they agree. This model missed our pass mark against published processes (70% of each outcome right, and temperatures within 50 K, better than guessing their median and 75% in order). So did an earlier version, whose cases guided its changes. It ran at its own doses, on flat faces, and is fitted to no case, but wasn't built blind to any. Growth counted, self-limited or not, at any temperature that the paper tried, unless one foreign solid stayed favoured. The figures are rev-vdW-DF2's. Its new cases are too few for a pass. Of 6 processes that grew the metal, it grew it in 3, but all of those are just old cases with one more dose. In 6 that grew an oxide or a nitride, it grew no metal, but nothing else either. For 7 precursors, its temperatures of decomposition were a mean 219 K from the published ones (42% of the absolute temperature; +162 K with its sign), or 120 K (23%; +40 K) if their carbon can become graphite, against 85 K for guessing their median. Many of the published ones are only upper bounds, and one is disputed. On the old cases, which are no test of the changes, it grew the metal in 19 of the 24 that did (RPBE in 4, and rev-vdW-DF2 in 2 if every adsorbate crowds every other), and wrongly in 3 of the 11 that didn't. It was off by 78 K (16%; +58 K) in 18 lowest reported temperatures of growth, against 47 K for guessing, and by 267 K (50%; +255 K) in 8 of decomposition, or 126 K (24%; +37 K) with graphite, against 86 K. Temperatures outside 50 to 650 °C count as those ends, and without graphite 9 of the 15 precursors didn't decompose below 650 °C. Most of the processes that grew the metal burn the ligands of Ru, Rh or Ir, and none confirms the model's growth from a chloride, or of a silicide or an aluminide. The model also missed our pass mark on published processes for Co, Cu, Ni, Pt, W and four nitrides, with no silicide or aluminide among them. They were listed beforehand, but the model was then changed after runs on closely related cycles, and a few weren't calculated. In rev-vdW-DF2 it grew the metal in 13 of 15 that did (7 if every adsorbate crowds every other, and 4 in RPBE), though two of those were only a Cu precursor's own decomposition. The count stayed at 13 until more of nitrogen's steps were added, which made it 14, but that came after these results had been seen, so the gain is no test. It grew the metal in just 2 of 12 more that had been set aside as poorer tests. It grew a conducting nitride in 2 of 10 that did, and only from 450 °C. Of 28 that gave an oxide, another nitride or nothing, it wrongly grew the conductor in 11 (4 with that crowding), and nothing in 14. With O₂ or O₃ as the only co-reactant, all 12 processes of Co, Cu, Ni and W really gave oxides, but it gave the metal in 7. It was off by a mean 122 K (23% of the absolute temperature; +89 K with its sign) in 11 lowest reported temperatures of growth, most of all on the nitrides, against 79 K for guessing their median. In 11 temperatures of decomposition, many only bounds and none on Cu or Ni, it was off by 264 K (51%; +264 K), or 135 K (26%; +84 K) with graphite, against 66 K. Those figures count as 650 °C the 2 that didn't grow below that, and the 7 that didn't decompose (1 with graphite)."], "members": [{"member": "Rh(100)", "note": "The precursor's carbon has no sink in the model's main runs, so any that stays shuts the face, and limits the growth by assumption. A lack of deposition by the precursor alone, or a window's upper end, is therefore no sign that it's stable. In the other limit, if its carbon can also become graphite with no barrier, which may be too easy, the precursor alone first goes on depositing at 200 °C in rev-vdW-DF2. RhCl3 (which is assumed to be as volatile as RhI3) leaves as fast as its vapour pressure in the model allows at 475 to 575 °C in rev-vdW-DF2; 550 to 650 °C in r²SCAN+rVV10; 525 to 650 °C in optB88-vdW. That rate is an upper bound, and the pressure can be several powers of ten off, so any etching, onset or end of growth there is unsure. Near or below the simulated amounts of O*, DFT's layers rebuild the face or react, so their saturation is unsure, and a real face may go on reacting.", "rev-vdW-DF2": 473.0, "r²SCAN+rVV10": 548.0, "optB88-vdW": 473.0, "RPBE": 448.0}, {"member": "Rh(111)", "note": "The precursor's carbon has no sink in the model's main runs, so any that stays shuts the face, and limits the growth by assumption. A lack of deposition by the precursor alone, or a window's upper end, is therefore no sign that it's stable. In the other limit, if its carbon can also become graphite with no barrier, which may be too easy, the precursor alone first goes on depositing at 250 °C in rev-vdW-DF2. RhCl3 (which is assumed to be as volatile as RhI3) leaves as fast as its vapour pressure in the model allows at 475 to 650 °C in rev-vdW-DF2; 550 to 650 °C in r²SCAN+rVV10; 525 to 650 °C in optB88-vdW. That rate is an upper bound, and the pressure can be several powers of ten off, so any etching, onset or end of growth there is unsure.", "rev-vdW-DF2": 523.0, "r²SCAN+rVV10": 573.0, "optB88-vdW": 523.0, "RPBE": 423.0}, {"member": "Rh(211)", "note": "In the model all sites are alike, and each fragment and top has the best place that was found, so on this face every site can act as the step's edge, and the terraces have no paths of their own. The precursor's carbon has no sink in the model's main runs, so any that stays shuts the face, and limits the growth by assumption. A lack of deposition by the precursor alone, or a window's upper end, is therefore no sign that it's stable. RhCl3 (which is assumed to be as volatile as RhI3) leaves as fast as its vapour pressure in the model allows at 475 to 575 °C in rev-vdW-DF2; 550 to 650 °C in r²SCAN+rVV10; 525 to 650 °C in optB88-vdW. That rate is an upper bound, and the pressure can be several powers of ten off, so any etching, onset or end of growth there is unsure.", "rev-vdW-DF2": 448.0, "r²SCAN+rVV10": 498.0, "optB88-vdW": 473.0, "RPBE": 423.0}], "agreement": {"margin": 25.0, "all methods but RPBE": {"on_each_member's_sign": {"agree": 3, "disagree": 0}, "on_each_pair's_order": {"agree": 1, "disagree": 0, "too_close_to_tell": 2}}, "all methods": {"on_each_member's_sign": {"agree": 3, "disagree": 0}, "on_each_pair's_order": {"agree": 0, "disagree": 0, "too_close_to_tell": 3}}, "r²SCAN+rVV10 against rev-vdW-DF2": {"on_each_member's_sign": {"agree": 3, "disagree": 0}, "on_each_pair's_order": {"agree": 1, "disagree": 0, "too_close_to_tell": 2}, "mean_difference": 58.3, "mean_absolute_difference_as_percent_of_the_mean_size": 12.1, "mean_absolute_difference_in_changes_between_members_as_percent_of_their_mean_size": 33.3}, "optB88-vdW against rev-vdW-DF2": {"on_each_member's_sign": {"agree": 3, "disagree": 0}, "on_each_pair's_order": {"agree": 2, "disagree": 0, "too_close_to_tell": 1}, "mean_difference": 8.33, "mean_absolute_difference_as_percent_of_the_mean_size": 1.7, "mean_absolute_difference_in_changes_between_members_as_percent_of_their_mean_size": 33.3}, "RPBE against rev-vdW-DF2": {"on_each_member's_sign": {"agree": 3, "disagree": 0}, "on_each_pair's_order": {"agree": 0, "disagree": 0, "too_close_to_tell": 3}, "mean_absolute_difference_as_percent_of_the_mean_size": 10.4}}}, {"quantity": "the width of the film's window of self-limited growth up to 400 °C, in K (25 for each temperature in it)", "methods_and_checks": ["Our own mean-field simulations of thermal ALD on one face of the film, every 25 °C from 50 to 650 °C, with rate constants from plane-wave DFT: rev-vdW-DF2's structures and vibrations, and each functional's single points. The model has only the film's own surface and buries free carbon only where a quantity says so, so it can miss the decomposition that ends a real window. It assumes that by-products never return, so that an uphill cycle can run, that a dose of Si or B limits itself, and that just one layer of a compound film can react in a cycle, and mixes freely. It also assumes that H and a co-reactant's own species don't crowd the precursor's, though in DFT's layers they do. Many windows rest on that, so a note gives rev-vdW-DF2's value with shared crowding where it differs. Each cycle has its own list of steps, whose choice can change a carbon-bearing precursor's growth hundreds of times, and decide whether there is any. A full layer can jam, since a step's products need their whole size in it, which can give a false lack of growth. Growth can be very sensitive to those sizes: making one residue 7% smaller cut one cycle's a hundredfold, and giving fragments that differ only in H their own sizes, in place of one, moved some onsets by over 200 K, in several functionals alike. Growth counts as the film's where it's near its composition, the precursor doesn't go on depositing with its residues, and no one foreign solid stays favoured, with over one atom a nm² of its foreign elements on the face, through all the doses (in unlimited growth, the precursor's) of the last cycle, or of most of the last ones where they swing. One usually is after some dose, so a real film may be impure. Growth doesn't count as self-limited where a longer dose of the precursor, or of a co-reactant with Al or Zn, was found to raise the deposit steeply, to several layers. All four functionals put every checked deposition from a halide, a carbonyl or RuO4 too far uphill, by about half of its enthalpy's mean size, so a lack of growth, or etching, may be false even where they agree. This model missed our pass mark against published processes (70% of each outcome right, and temperatures within 50 K, better than guessing their median and 75% in order). So did an earlier version, whose cases guided its changes. It ran at its own doses, on flat faces, and is fitted to no case, but wasn't built blind to any. Growth counted, self-limited or not, at any temperature that the paper tried, unless one foreign solid stayed favoured. The figures are rev-vdW-DF2's. Its new cases are too few for a pass. Of 6 processes that grew the metal, it grew it in 3, but all of those are just old cases with one more dose. In 6 that grew an oxide or a nitride, it grew no metal, but nothing else either. For 7 precursors, its temperatures of decomposition were a mean 219 K from the published ones (42% of the absolute temperature; +162 K with its sign), or 120 K (23%; +40 K) if their carbon can become graphite, against 85 K for guessing their median. Many of the published ones are only upper bounds, and one is disputed. On the old cases, which are no test of the changes, it grew the metal in 19 of the 24 that did (RPBE in 4, and rev-vdW-DF2 in 2 if every adsorbate crowds every other), and wrongly in 3 of the 11 that didn't. It was off by 78 K (16%; +58 K) in 18 lowest reported temperatures of growth, against 47 K for guessing, and by 267 K (50%; +255 K) in 8 of decomposition, or 126 K (24%; +37 K) with graphite, against 86 K. Temperatures outside 50 to 650 °C count as those ends, and without graphite 9 of the 15 precursors didn't decompose below 650 °C. Most of the processes that grew the metal burn the ligands of Ru, Rh or Ir, and none confirms the model's growth from a chloride, or of a silicide or an aluminide. The model also missed our pass mark on published processes for Co, Cu, Ni, Pt, W and four nitrides, with no silicide or aluminide among them. They were listed beforehand, but the model was then changed after runs on closely related cycles, and a few weren't calculated. In rev-vdW-DF2 it grew the metal in 13 of 15 that did (7 if every adsorbate crowds every other, and 4 in RPBE), though two of those were only a Cu precursor's own decomposition. The count stayed at 13 until more of nitrogen's steps were added, which made it 14, but that came after these results had been seen, so the gain is no test. It grew the metal in just 2 of 12 more that had been set aside as poorer tests. It grew a conducting nitride in 2 of 10 that did, and only from 450 °C. Of 28 that gave an oxide, another nitride or nothing, it wrongly grew the conductor in 11 (4 with that crowding), and nothing in 14. With O₂ or O₃ as the only co-reactant, all 12 processes of Co, Cu, Ni and W really gave oxides, but it gave the metal in 7. It was off by a mean 122 K (23% of the absolute temperature; +89 K with its sign) in 11 lowest reported temperatures of growth, most of all on the nitrides, against 79 K for guessing their median. In 11 temperatures of decomposition, many only bounds and none on Cu or Ni, it was off by 264 K (51%; +264 K), or 135 K (26%; +84 K) with graphite, against 66 K. Those figures count as 650 °C the 2 that didn't grow below that, and the 7 that didn't decompose (1 with graphite)."], "members": [{"member": "Rh(100)", "note": "With shared crowding, 0 K. The precursor's carbon has no sink in the model's main runs, so any that stays shuts the face, and limits the growth by assumption. A lack of deposition by the precursor alone, or a window's upper end, is therefore no sign that it's stable. In the other limit, if its carbon can also become graphite with no barrier, which may be too easy, the precursor alone first goes on depositing at 200 °C in rev-vdW-DF2. RhCl3 (which is assumed to be as volatile as RhI3) leaves as fast as its vapour pressure in the model allows at 475 to 575 °C in rev-vdW-DF2; 550 to 650 °C in r²SCAN+rVV10; 525 to 650 °C in optB88-vdW. That rate is an upper bound, and the pressure can be several powers of ten off, so any etching, onset or end of growth there is unsure. Near or below the simulated amounts of O*, DFT's layers rebuild the face or react, so their saturation is unsure, and a real face may go on reacting.", "RPBE": 0.0}, {"member": "Rh(111)", "note": "The precursor's carbon has no sink in the model's main runs, so any that stays shuts the face, and limits the growth by assumption. A lack of deposition by the precursor alone, or a window's upper end, is therefore no sign that it's stable. In the other limit, if its carbon can also become graphite with no barrier, which may be too easy, the precursor alone first goes on depositing at 250 °C in rev-vdW-DF2. RhCl3 (which is assumed to be as volatile as RhI3) leaves as fast as its vapour pressure in the model allows at 475 to 650 °C in rev-vdW-DF2; 550 to 650 °C in r²SCAN+rVV10; 525 to 650 °C in optB88-vdW. That rate is an upper bound, and the pressure can be several powers of ten off, so any etching, onset or end of growth there is unsure. At 250 °C in rev-vdW-DF2; 300 °C in r²SCAN+rVV10; 250 to 275 °C in optB88-vdW the face grows under a layer of RhCl3*, whose volatility is assumed and whose size is rough, so that growth may be false.", "rev-vdW-DF2": 0.0, "r²SCAN+rVV10": 0.0, "optB88-vdW": 0.0, "RPBE": 0.0}, {"member": "Rh(211)", "note": "With shared crowding, 0 K. In the model all sites are alike, and each fragment and top has the best place that was found, so on this face every site can act as the step's edge, and the terraces have no paths of their own. The precursor's carbon has no sink in the model's main runs, so any that stays shuts the face, and limits the growth by assumption. A lack of deposition by the precursor alone, or a window's upper end, is therefore no sign that it's stable. RhCl3 (which is assumed to be as volatile as RhI3) leaves as fast as its vapour pressure in the model allows at 475 to 575 °C in rev-vdW-DF2; 550 to 650 °C in r²SCAN+rVV10; 525 to 650 °C in optB88-vdW. That rate is an upper bound, and the pressure can be several powers of ten off, so any etching, onset or end of growth there is unsure.", "RPBE": 0.0}]}]}